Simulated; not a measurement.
{"what": "One Ar atom of 50 eV hits a monolayer of MoS₂, at 55° from the normal, as an ion from a plasma would", "aimed_at": "point 1 of an evenly scattered sequence, travelling at 198° from the x axis", "series": "Other records change one of the energy, the projectile, the angle, the aim and the surface.", "method": "Born–Oppenheimer dynamics on r²SCAN forces from plane-wave PAW DFT in VASP, at a cutoff of 400 eV, with the PAW files S_GW, Mo_sv_GW and Ar_GW, the Γ point, Gaussian smearing of 0.08 eV and no dipole correction. Our script moved the atoms by velocity Verlet, with a varying time step. The slab was relaxed in r²SCAN, to forces of 0.01 eV/Å, and starts at rest, with no thermal or zero-point motion. The Ar arrives as a neutral atom with 50 eV far from the surface, and stands for an ion that has been neutralised on its way in. Atoms over 7.1 Å to the side of the first contact have a weak friction, which takes up what would have spread sideways, unless the projectile has touched them or they're off their sites. Spin-polarised states are tried as atoms come loose. They're also tried every 70 steps while a bond is broken. From 431 fs on, up to 32 more trials come every four steps while a recoil of B, C, N, O, S, Se, Mo or W that has been torn from its bonds has no moment, or has come back with a high spin (when a lower one is tried), and up to 20 of them every ten steps while a bond is broken and there's no spin. A torn recoil counts as loose. If a trial's state is lower, and the atom or group that gains the moment is loose, that gets the difference back as motion, having been pulled back by too high a state. Otherwise the difference is lost. Whatever comes clear of the slab is taken out of the cell, and its energy is corrected for the rest of its way by calculating it and the slab apart. The run ends 60 fs after the last atom had 1 eV or was on its way out, or at a limit of time or steps. It goes on for up to 510 fs after the hardest collision while a halogen, or a projectile heavier than He, is driven in and most of the energy is potential, since it may then rebound. If a bond has changed, or the slab has gained or lost an atom, it's then relaxed with its back held, which is a sudden quench. Any fall to another spin state that VASP made by itself, between trials, counts in the total's error.", "surface": "The sheet has the bulk crystal's lattice, and hangs free. For this impact it was repeated sideways, to 2.25 times the area. The cell is Mo₃₆S₇₂, over 314 Å², and 3.1 Å thick.", "known_errors": "This is one trajectory, and no yield or mean. The first collision changes smoothly with the aim and the energy, but what leaves and what damage stays can change wholly with a shift of a few tenths of an Å, as a real surface's vibrations would bring. The surface is undamaged, where one under a plasma is soon disordered. The electrons stay in their ground state, so an ion's neutralisation energy and any heating of the electrons are left out. Along the part of its path that lies no more than 1 Å outside the slab, Lindhard and Scharff's formula puts the projectile's loss to them at 1.1 eV (2% of its energy), which is only a rough guide for so slow an atom. The usual cells' sizes and frictions were tested with the learned potential NEP89 and a ZBL repulsion, on 780 impacts of Ar at 25 to 75 eV on 13 surfaces, against cells of about 800 to 1,500 atoms, which for the amorphous ones were wider but no deeper. The projectile's fate was the same in 97%, and the energy that it kept differed by a mean 0.4% of the impact's. Where either cell lost an atom off its top, both lost as many in about 70%. The counts of broken bonds differed by 28% of their mean. The sheet has no substrate, which would stiffen it, and could catch or send back what passes through. This sort of impact hasn't been checked against measurements.", "depths": "Depths count down from the host's top, which is the highest atom of its own elements in the slab at rest, outside any loose molecule, and are negative above that. Bonds are judged by distance.", "first_atoms_near_the_line_of_flight_in_r²SCAN": [{"atom": "S", "depth_Å": 0.0, "off_the_line_by_Å": 0.49, "bonded_to": "3 Mo", "its_shortest_bond_Å": 2.4, "Bader_charge_e": -0.65}, {"atom": "Mo", "depth_Å": 1.56, "off_the_line_by_Å": 0.99, "bonded_to": "6 S", "its_shortest_bond_Å": 2.4, "Bader_charge_e": 1.29}, {"atom": "Mo", "depth_Å": 1.56, "off_the_line_by_Å": 1.56, "bonded_to": "6 S", "its_shortest_bond_Å": 2.4, "Bader_charge_e": 1.29}, {"atom": "S", "depth_Å": 3.11, "off_the_line_by_Å": 0.82, "bonded_to": "3 Mo", "its_shortest_bond_Å": 2.4, "Bader_charge_e": -0.65}], "outcome_in_r²SCAN": "The Ar is reflected, and keeps 14.72 eV (29.4% of its energy). Nothing else leaves within 693 fs. No bond is left broken or new.", "the_trajectory_in_r²SCAN": {"fs": 693, "steps": 239, "the_projectile's_greatest_depth_Å": -0.78, "its_closest_approaches_Å": {"Mo": 2.55, "S": 1.42}, "falls_to_a_lower_electronic_state": ["0.36 eV at 77 fs"], "what_came_clear": [{"what": "Ar", "through": "the top", "clear_after_fs": 106, "kinetic_energy_far_away_eV": 14.72, "degrees_from_the_normal": 46, "turned_by_degrees": 82, "cost_of_the_rest_of_its_way_when_taken_out_eV": 0.02}], "greatest_kinetic_energy_of_one_of_the_slab's_atoms_eV": {"S": {"in_the_trajectory": 20.14, "from_a_head-on_collision_of_two_free_atoms": 49.4}, "Mo": {"in_the_trajectory": 9.37, "from_a_head-on_collision_of_two_free_atoms": 41.51}}, "where_the_energy_is_at_the_end_eV": {"the_motion_of_all_that_left": 14.72, "the_motion_of_all_that_stayed": 8.81, "potential_energy": 11.72, "taken_up_by_friction": 13.75, "lost_in_changes_of_electronic_state": 0.36, "lost_by_the_total's_error": 0.65}, "some_steps": {"columns": ["fs", "the projectile's depth, Å", "its kinetic energy, eV", "its nearest atom, Å", "the slab's kinetic energy, eV", "the potential energy, eV"], "rows": [[0.8, -3.66, 50.02, "S 3.73", 0.0, -0.02], [5.0, -3.29, 50.0, "S 3.38", 0.0, 0.01], [9.2, -2.91, 49.94, "S 3.12", 0.0, 0.08], [13.4, -2.54, 49.79, "S 2.99", 0.0, 0.24], [17.6, -2.18, 49.25, "S 2.64", 0.01, 0.78], [21.8, -1.81, 47.73, "S 2.33", 0.06, 2.27], [26.1, -1.47, 45.12, "S 2.20", 0.29, 4.66], [30.6, -1.16, 41.75, "S 2.17", 0.81, 7.51], [39.7, -0.78, 19.08, "S 1.42", 9.72, 21.37], [41.1, -0.78, 15.91, "S 1.46", 14.44, 19.69], [64.3, -1.55, 13.62, "S 2.50", 14.9, 21.57], [80.0, -2.38, 14.4, "S 2.80", 19.15, 16.09], [103.2, -3.71, 14.73, "S 3.91", 11.89, 22.45], [144.9, null, null, null, 11.35, 22.3], [689.2, null, null, null, 8.95, 11.66]]}}, "the_hardest_collision": {"about": "The step with the greatest force on the projectile, before anything had left. Its potential energy counts from the slab at rest and the projectile far away, and is a single point in each method on r²SCAN's structures.", "fs": 39.7, "depth_Å": -0.78, "nearest_atom": "S", "distance_Å": 1.42, "r²SCAN_force_eV_per_Å": 54.6, "the_projectile's_kinetic_energy_eV": 19.08, "potential_energy_eV": {"r²SCAN": 21.37, "r²SCAN+rVV10": 21.19, "PBEsol": 20.32, "RPBE": 21.95}, "the_methods'_spread": "1.63 eV, which is 3% of the impact's energy"}, "starting_structure": {"about": "36 atoms at and beneath the first contact, relaxed in r²SCAN. All places are in Cartesian Å, with x and y from the aim, and z from the host's top. The line of flight crosses x = y = 0 at z = 2.00.", "cell": [[-19.039, 0.0, 0.0], [-9.52, -16.488, 0.0], [0.0, 0.0, 17.1]], "r²SCAN_gap_on_these_k-points_eV": 1.78, "atoms": ["S 0.26 -1.41 0.00", "S -1.33 1.34 0.00", "S 1.84 1.34 0.00", "S -2.92 -1.41 0.00", "S 3.43 -1.41 0.00", "S 0.26 4.08 0.00", "S -1.33 -4.16 0.00", "S 1.84 -4.16 0.00", "S -4.50 1.34 0.00", "S 5.02 1.34 0.00", "S -2.92 4.08 0.00", "S 3.43 4.08 0.00", "Mo -1.33 -0.50 -1.56", "Mo 1.84 -0.50 -1.56", "Mo 0.26 2.25 -1.56", "Mo 0.26 -3.25 -1.56", "Mo -2.92 2.25 -1.56", "Mo 3.43 2.25 -1.56", "Mo -2.92 -3.25 -1.56", "Mo 3.43 -3.25 -1.56", "Mo -4.50 -0.50 -1.56", "Mo 5.02 -0.50 -1.56", "Mo -1.33 5.00 -1.56", "Mo 1.84 5.00 -1.56", "S 0.26 -1.41 -3.11", "S -1.33 1.33 -3.11", "S 1.84 1.33 -3.11", "S -2.92 -1.41 -3.11", "S 3.43 -1.41 -3.11", "S 0.26 4.08 -3.11", "S -1.33 -4.16 -3.11", "S 1.84 -4.16 -3.11", "S -4.50 1.33 -3.11", "S 5.02 1.33 -3.11", "S -2.92 4.08 -3.11", "S 3.43 4.08 -3.11"]}, "run_times": ["r²SCAN relaxation in VASP (108 atoms): 1,553 s on 32 vCPUs (AMD EPYC).", "single points of a free atom or molecule in VASP, in several spin states (r²SCAN) (1 atoms): 32 s on 16 vCPUs (AMD EPYC).", "a leg of a r²SCAN trajectory in VASP, 9 runs (109 atoms): 2,554 to 8,779 s each on 32 vCPUs (AMD EPYC, Intel Xeon).", "single points in VASP (r²SCAN, r²SCAN+rVV10, PBEsol, RPBE), 2 runs (108 to 109 atoms): 969 to 1,070 s each on 32 vCPUs (AMD EPYC, Intel Xeon).", "single points of a free atom or molecule in VASP, in several spin states (r²SCAN, r²SCAN+rVV10, PBEsol, RPBE) (1 atoms): 54 s on 16 vCPUs (AMD EPYC).", "r²SCAN single point in VASP, with Bader's charges by critic2 (108 atoms): 309 s on 32 vCPUs (AMD EPYC)."]}